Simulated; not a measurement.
{"property": "segregation of a dopant, solute or vacancy to a planar fault", "host": "Nb", "host_structure": "bcc", "fault": "coherent twin boundary on (1 1 2)", "guest": "Cu on a site of Nb", "series": ["Guests on sites of Nb at the coherent twin boundary on (1 1 2) in bcc Nb"], "definition": "A segregation energy is that of the cell with the guest at a site, less that with it at the reference, 8.8 Å from the fault's middle. A negative one means that the fault binds the guest. The crystal is mirrored across the boundary. As the clean fault relaxed, its two sides moved 0.5 Å sideways from the ideal structure's.", "method": "r²SCAN, with plane waves and PAW, in a fixed periodic cell of 156 sites, in which the faults lie 18 Å apart and the guest 9.3 Å from its images. The learned potential PET-MAD, which knows no charge, relaxed 15 starts, with the guest or its neighbours pushed off each site. r²SCAN relaxed every atom, from each ideal site, keeping each start's symmetry, with each grain's centre held sideways. The plane waves faded out smoothly about a cutoff of 450 eV, with Gaussian smearing of 0.2 eV, and energies are taken to zero width. It was relaxed on 4×4×1 k-points, and its energy is on 7×6×2 (generalised). The DFT code's search for lower electronic states ran on each final structure, on the coarser mesh, and included magnetic ones. PBEsol and RPBE repeated the main sites as single points on r²SCAN's structures, at 360 and 360 eV. The structures were scaled by 0.991 for PBEsol and 1.008 for RPBE, which brings the pure host to that functional's own volume. There is no spin–orbit coupling, and no vibration or temperature. Neighbours are listed out to 3.49 Å, or to 1.22 times the nearest one's distance if that is more.", "known_errors": "These segregation energies haven't been checked against measurements. Wider or longer cells, or denser k-meshes, moved the energies of ten substitutional solutes in nonmagnetic elemental metals by 0.005 eV (5%) on average, and at most by 0.02. Larger cells weren't tried in compounds. A search with three times the starts and no symmetry changed one of 13 cases drawn at random, none of them an interstitial, by over 0.01 eV. That was Ni in TiN, by 0.06, which can leave its site in several directions. A metal's expansion is an estimate, corrected by the finer mesh's stress and a guessed stiffness, and can differ by 0.05 Å from its relaxed structure's.", "doubts": ["Some of these results are doubtful; see the notes after them."], "segregation_energy_on_the_site_nearest_the_fault's_middle_eV": {"r2SCAN": -0.098, "PBEsol": -0.089, "RPBE": -0.089}, "agreement": "The methods agree on the sign. They span 0.009, or 10% of their mean size.", "sites": [{"height_ang": -0.68, "segregation_energy_eV": {"r2SCAN": -0.098, "PBEsol": -0.089, "RPBE": -0.089}, "r2SCAN": {"without_the_guest": {"neighbours_ang": "1 Nb at 2.805, 2 Nb at 2.842, 2 Nb at 2.861, 1 Nb at 2.908, 4 Nb at 3.060, 1 Nb at 3.242, 2 Nb at 3.380", "bader_charge_e": 0.01}, "neighbours_ang": "3 Nb at 2.789, 1 Nb at 2.813, 1 Nb at 2.842, 1 Nb at 2.852, 2 Nb at 3.015, 2 Nb at 3.040, 1 Nb at 3.160, 2 Nb at 3.360", "move_off_the_site_ang": 0.07, "bader_charge_e": -0.86, "segregation_on_the_coarser_mesh_eV": -0.077}}, {"height_ang": -2.06, "segregation_energy_eV": {"r2SCAN": -0.003, "PBEsol": 0.011, "RPBE": -0.012}, "r2SCAN": {"without_the_guest": {"neighbours_ang": "1 Nb at 2.805, 1 Nb at 2.829, 4 Nb at 2.844, 2 Nb at 2.861, 1 Nb at 3.287, 2 Nb at 3.299, 2 Nb at 3.380", "bader_charge_e": -0.03}, "neighbours_ang": "1 Nb at 2.755, 2 Nb at 2.780, 1 Nb at 2.792, 2 Nb at 2.829, 2 Nb at 2.871, 1 Nb at 3.117, 2 Nb at 3.263, 2 Nb at 3.382", "move_off_the_site_ang": 0.15, "bader_charge_e": -0.88, "segregation_on_the_coarser_mesh_eV": -0.002}}, {"height_ang": -3.38, "segregation_energy_eV": {"r2SCAN": 0.102}, "r2SCAN": {"without_the_guest": {"neighbours_ang": "2 Nb at 2.846, 1 Nb at 2.851, 2 Nb at 2.861, 2 Nb at 2.866, 1 Nb at 2.908, 1 Nb at 3.242, 2 Nb at 3.289, 2 Nb at 3.299, 1 Nb at 3.320", "bader_charge_e": 0.02}, "neighbours_ang": "3 Nb at 2.834, 1 Nb at 2.844, 2 Nb at 2.853, 1 Nb at 2.860, 1 Nb at 2.870, 1 Nb at 3.200, 2 Nb at 3.237, 2 Nb at 3.285, 1 Nb at 3.303", "move_off_the_site_ang": 0.03, "bader_charge_e": -0.85, "segregation_on_the_coarser_mesh_eV": 0.109}}, {"height_ang": -7.44, "segregation_energy_eV": {"r2SCAN": -0.033}, "r2SCAN": {"without_the_guest": {"neighbours_ang": "5 Nb at 2.859, 3 Nb at 2.866, 1 Nb at 3.295, 4 Nb at 3.304, 1 Nb at 3.319", "bader_charge_e": 0.0}, "neighbours_ang": "1 Nb at 2.829, 1 Nb at 2.839, 4 Nb at 2.845, 2 Nb at 2.851, 1 Nb at 3.265, 2 Nb at 3.278, 3 Nb at 3.288", "move_off_the_site_ang": 0.0, "bader_charge_e": -0.87, "segregation_on_the_coarser_mesh_eV": -0.031}}, {"height_ang": -8.78, "role": "the reference", "stands_at_eV": 0.0, "r2SCAN": {"without_the_guest": {"neighbours_ang": "8 Nb at 2.861, 6 Nb at 3.305", "bader_charge_e": 0.0}, "neighbours_ang": "2 Nb at 2.831, 4 Nb at 2.842, 2 Nb at 2.852, 2 Nb at 3.271, 4 Nb at 3.284", "move_off_the_site_ang": 0.0, "bader_charge_e": -0.87}}], "relaxation_volume_at_the_reference_from_the_cell's_pressure_r2SCAN_ang3": -6.0, "clean_fault_r2SCAN": {"energy_mJ_per_m2": 239, "expansion_along_the_normal_ang": 0.03, "volume_for_each_site_ang3": 18.06}, "perfect_crystal_r2SCAN": {"space_group": "Im-3m (229)", "unstrained_cell_to_which_the_indices_refer": {"a_ang": 3.304, "b_ang": 3.304, "c_ang": 3.304, "alpha": 90.0, "beta": 90.0, "gamma": 90.0}, "bulk_modulus_at_fixed_shape_and_sites_GPa": 174}, "structures_r2SCAN": {"about": "The atoms are those nearest the guest, in Å from it, with z along the fault's normal.", "cell_ang": [[0.0, -9.344, 0.0], [8.583, 4.672, 0.0], [0.0, 0.0, 35.13]], "at_a_height_of_-0.68_ang": ["Cu 0.000 0.000 0.000", "Nb 0.845 -2.316 -1.305", "Nb -0.528 0.000 2.738", "Nb 0.845 2.316 -1.305", "Nb -1.061 0.000 -2.605", "Nb -2.842 0.000 0.050", "Nb 2.850 0.000 0.102", "Nb -1.398 2.279 1.394", "Nb -1.398 -2.279 1.394", "Nb 1.454 -2.275 1.398", "Nb 1.454 2.275 1.398", "Nb 1.808 0.000 -2.592", "Nb -2.007 2.354 -1.311", "Nb -2.007 -2.354 -1.311", "Nb 2.357 0.000 2.858", "Nb -3.420 0.000 2.780", "Nb 3.712 -2.326 -1.286", "Nb 3.712 2.326 -1.286", "Nb -0.079 -2.333 -3.956", "Nb -0.079 2.333 -3.956", "Nb 0.021 4.672 0.071", "Nb -3.912 0.000 -2.628", "Nb 0.378 -2.310 4.095", "Nb 0.378 2.310 4.095", "Nb -4.261 2.332 1.423", "Nb -4.261 -2.332 1.423"], "at_the_reference": ["Cu 0.000 0.000 0.000", "Nb 0.940 0.000 2.670", "Nb -0.940 0.000 -2.670", "Nb 0.947 -2.325 -1.333", "Nb -0.947 2.325 1.333", "Nb 0.947 2.325 -1.333", "Nb -0.947 -2.325 1.333", "Nb 2.852 0.000 -0.001", "Nb -2.852 0.000 0.001", "Nb 1.894 0.000 -2.666", "Nb -1.894 0.000 2.666", "Nb 1.901 -2.325 1.330", "Nb -1.901 2.325 -1.330", "Nb 1.901 2.325 1.330", "Nb -1.901 -2.325 -1.330", "Nb 0.003 -2.335 4.028", "Nb -0.003 -2.335 -4.028", "Nb 0.003 2.335 4.028", "Nb -0.003 2.335 -4.028", "Nb 3.809 0.000 2.682", "Nb -3.809 0.000 -2.682", "Nb 0.000 4.672 0.000", "Nb -3.818 2.344 1.329", "Nb 3.818 -2.344 -1.329", "Nb -3.818 -2.344 1.329", "Nb 3.818 2.344 -1.329"]}, "notes_on_the_results": {"doubts": ["The two farthest sites differ by 0.033 eV, or 32% of the largest energy near the fault, so the reference is that uncertain."]}, "run_times": ["r²SCAN relaxation of the perfect crystal, in the DFT code (1 atoms): 10 s on 8 vCPUs (AMD EPYC).", "a search of a boundary's structures on the learned potential PET-MAD (26 atoms): 52 s on 16 vCPUs (AMD EPYC).", "r²SCAN relaxation of a fault, with single points of it and of the perfect crystal, in the DFT code (26 atoms): 2,596 s on 16 vCPUs (Intel Xeon).", "a search of a guest's sites and forms on the learned potential PET-MAD (156 atoms): 85 s on 16 vCPUs (AMD EPYC).", "r²SCAN runs of the wide cell without a guest, in the DFT code, 2 runs (156 atoms): 322 to 1,792 s each on 16 vCPUs (AMD EPYC 9755, Intel Xeon).", "r²SCAN relaxation and single point of a guest at one site, in the DFT code, 5 runs (156 atoms): 72 to 116 s each on one H100.", "PBEsol search for the perfect crystal's volume, in the DFT code (1 atoms): 4 s on 8 vCPUs (AMD EPYC).", "PBEsol single points on r²SCAN's structures, in the DFT code, 3 runs (156 atoms): 1,245 to 2,274 s each on 16 vCPUs (AMD EPYC, Intel Xeon).", "RPBE search for the perfect crystal's volume, in the DFT code (1 atoms): 4 s on 8 vCPUs (AMD EPYC).", "RPBE single points on r²SCAN's structures, in the DFT code, 3 runs (156 atoms): 911 to 4,357 s each on 16 vCPUs (AMD EPYC, Intel Xeon)."]}